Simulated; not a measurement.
{"series": "Wet etching of Si(OSiH₃)(OH)₂–F, with 3 further water molecules", "what_changes": "the etchant", "about": "These values are gathered from the members' own records, and the series may have further members that aren't given here. A pair of members is compared in the methods that have both. The methods disagree on it if two put it in opposite orders, each by more than any stated margin, and it's otherwise too close to tell if one is within that margin. Signs are counted likewise. A percentage is null where the mean size is within the margin. Agreement between methods doesn't show that they're right.", "quantities": [{"quantity": "the free-energy barrier at 25 °C, in kJ/mol, as the largest rise from the separate reactants, their complex or an intermediate", "methods_and_checks": ["Each cluster is a free molecule, whose name gives the bond that breaks after a dash, or as atoms 1 and 2 of its SMILES, and one step's rate isn't a film's etch rate. The functionals' values are def2-TZVPD single points by PySCF 2.15.1, in SMD water unless another continuum is named, on B3LYP-D4's structures, which a learned potential proposed, and with B3LYP-D4's vibrations. Any CCSD(T) is Psi4 1.11's DLPNO, with MP2's correction to the basis limit and ωB97M-V's solvation. The separate reactants are the cluster alone, and the etchant with its waters, each at 1 mol/L but for water, which is pure. Every method's barrier is along the path whose top is the lowest found by ωB97M-V, though it may start from a minimum beside that path, and every method's highest free energy is on that same path, which needn't be the lowest by the other methods. These calculations missed their check against measurements. ωB97M-V's barriers are 13 kJ/mol (17%) off on average for molecules in water, and order 49 of 53 clearly different pairs rightly, but its differences are about as far off as the measured ones are large. Against films' etch rates it's 27 kJ/mol (30%) off for Si, Ge and their compounds, and 44 (54%) too low for metals' oxides. It orders only 24 of 35 clear pairs of films rightly, and wrongly makes nitride faster than silica in dilute HF, and Ge slower than Si in H₂O₂.", "Water's own path also runs in such a bath, so a barrier above water's doesn't mean that this etchant slows the step.", {"for": ["H₃O⁺ (hydrolysis)"], "about": "H₃O⁺ has to stay beside the bond, and one of its own few waters attacks, so its barrier is probably higher than in a bath. "}], "members": [{"member": "OH⁻", "note": "Associative.", "ωB97M-V": 50.1, "PBE0-D3(BJ)": 53.7, "r²SCAN-D4": 47.9, "LC-ωPBE-D3(BJ)": 50.1, "CCSD(T)": 55.7, "ωB97M-V in C-PCM": 44.8}, {"member": "H₃O⁺ (hydrolysis)", "note": "Associative.", "PBE0-D3(BJ)": 100.9, "r²SCAN-D4": 92.9, "LC-ωPBE-D3(BJ)": 103.2, "CCSD(T)": 112.6, "ωB97M-V in C-PCM": 114.0}, {"member": "water, helped by HF", "note": "Associative.", "ωB97M-V": 75.3, "PBE0-D3(BJ)": 75.8, "r²SCAN-D4": 67.0, "LC-ωPBE-D3(BJ)": 76.5, "CCSD(T)": 89.1, "ωB97M-V in C-PCM": 87.3}]}, {"quantity": "the path's highest free energy above the separate reactants at 25 °C, in kJ/mol", "methods_and_checks": ["Each cluster is a free molecule, whose name gives the bond that breaks after a dash, or as atoms 1 and 2 of its SMILES, and one step's rate isn't a film's etch rate. The functionals' values are def2-TZVPD single points by PySCF 2.15.1, in SMD water unless another continuum is named, on B3LYP-D4's structures, which a learned potential proposed, and with B3LYP-D4's vibrations. Any CCSD(T) is Psi4 1.11's DLPNO, with MP2's correction to the basis limit and ωB97M-V's solvation. The separate reactants are the cluster alone, and the etchant with its waters, each at 1 mol/L but for water, which is pure. Every method's barrier is along the path whose top is the lowest found by ωB97M-V, though it may start from a minimum beside that path, and every method's highest free energy is on that same path, which needn't be the lowest by the other methods. These calculations missed their check against measurements. ωB97M-V's barriers are 13 kJ/mol (17%) off on average for molecules in water, and order 49 of 53 clearly different pairs rightly, but its differences are about as far off as the measured ones are large. Against films' etch rates it's 27 kJ/mol (30%) off for Si, Ge and their compounds, and 44 (54%) too low for metals' oxides. It orders only 24 of 35 clear pairs of films rightly, and wrongly makes nitride faster than silica in dilute HF, and Ge slower than Si in H₂O₂.", "Water's own path also runs in such a bath, so a barrier above water's doesn't mean that this etchant slows the step.", {"for": ["H₃O⁺ (hydrolysis)"], "about": "H₃O⁺ has to stay beside the bond, and one of its own few waters attacks, so its barrier is probably higher than in a bath. "}], "members": [{"member": "OH⁻", "ωB97M-V": 25.3, "PBE0-D3(BJ)": 26.6, "r²SCAN-D4": 17.8, "LC-ωPBE-D3(BJ)": 30.7, "CCSD(T)": 33.0, "ωB97M-V in C-PCM": 17.5}, {"member": "H₃O⁺ (hydrolysis)", "PBE0-D3(BJ)": 100.9, "r²SCAN-D4": 92.9, "LC-ωPBE-D3(BJ)": 103.2, "CCSD(T)": 112.6, "ωB97M-V in C-PCM": 114.0}, {"member": "water, helped by HF", "ωB97M-V": 75.3, "PBE0-D3(BJ)": 75.8, "r²SCAN-D4": 67.0, "LC-ωPBE-D3(BJ)": 76.5, "CCSD(T)": 89.1, "ωB97M-V in C-PCM": 87.3}]}]}